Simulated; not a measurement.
{"material": "P-4m2 InGaP₂(001) [zincblende (100)] on P4/nmm Bi₂OS₂(001)", "family": "junctions of semiconductors and insulators", "design": {"substrate": "Bi2OS2", "film": "InGaP2", "fit": 1}, "method": "One abrupt interface between two stoichiometric slabs in vacuum, at 0 K, with the film strained to the substrate. Indices are on the axes of each space group's standard setting. Each crystal was relaxed beforehand in r²SCAN+rVV10 in VASP. The learned potential PET-MAD ranked its faces and endings, and with D3 chose the arrangement, and but for magnetic metals and some other magnets set the film's thinning and inner displacements and each slab's far face, which DFT holds as they are. r²SCAN+rVV10 in our DFT code (PAW, 480 eV, dipole correction) relaxed up to 6 Å on each side of the interface, and the same atoms of each slab alone, for up to three pairs of endings. The values are those of the pair with the highest work of separation less the cost of its two cuts, which is the potential's less what the bare slabs gain in DFT. Band edges are those of the unstrained bulk crystals in HSE06, plus any spin–orbit shift, lined up by the atoms' potentials in each slab's middle, and followed to the interface along any field there. The spin–orbit shifts of Bi₂OS₂ are HSE06's own, on that build. They're how far the whole zone's edges move, against the mean potential, when the coupling is turned on. The spin–orbit shifts of InGaP₂ are from r²SCAN in VASP.", "check_against_measurements": {"summary": "The valence offsets were compared with published measurements on 103 pairs, whatever face was measured, and the conduction offsets on 40, many of them derived from measured gaps. They were 0.91 and 0.93 eV off (root mean square). Half of the valence offsets were within 0.38 eV, but 19 missed by over 1 eV, and the worst by 3.9 eV. Sorted afterwards, those with a face that is said to be made neutral by a partly filled plane, or with a warning of a field, did no better than predicting no change, and those with a gap of over 6 eV were about 1.2 eV off. The work and the dipole are unchecked. About a fifth of the library was added after this comparison: most of its magnets, ordered alloys and semimetals, every crystal of over 24 atoms, and those with Pr, Nd or a noble gas.", "properties": {"valence offset": {"bar": "missed, with a mean error in a change of 0.92 eV, against a bar of 0.35 and 1.76 for predicting no change", "least_change_taken_as_resolved": "0.95 eV"}, "conduction offset": {"bar": "missed, with a mean error in a change of 0.70 eV, against a bar of 0.35 and 1.42 for predicting no change", "least_change_taken_as_resolved": "0.95 eV"}}}, "warnings": ["Under this face, InGaP₂'s ordered cell has planes with unlike shares of In and Ga, where a random alloy's are alike. So its bare levels and the values belong to this ordering and ending, and needn't be the alloy's.", "InGaP₂ is a small ordered cell, which stands for a crystal whose mixed atoms are usually disordered. Its gap and band edges may differ from a random one's by a few tenths of an eV.", "Nothing tests how far the two crystals would react in time, or whether this interface could be grown. Other faces, endings or oxygen contents can give very different values."], "caution": "Some of these results are doubtful; see the notes after them.", "substrate": {"formula": "Bi2OS2", "space_group": "P4/nmm", "lattice_lengths_A": [3.951, 3.951, 13.92], "face": "(001)", "cells_in_the_ending": 1, "outer_planes_before_relaxing": "S, Bi at 0.4 Å, S at 2.9 Å", "on_the_relaxed_bare_face": "each element's outermost atom lies at a depth of 0.0 Å for S, 0.3 Å for Bi and 5.4 Å for O", "hse06_gap_eV": 0.66, "r2scan_rvv10_gap_without_spin_orbit_coupling_eV": 1.16, "spin_orbit_coupling_included": true, "bare_ionisation_energy_eV": 5.41, "bare_electron_affinity_eV": 4.74}, "film": {"formula": "InGaP2", "space_group": "P-4m2", "lattice_lengths_A": [3.985, 3.985, 5.709], "face": "(001)", "cells_in_the_ending": 2, "outer_planes_before_relaxing": "In, P₂ at 1.5 Å, Ga₂ at 2.9 Å", "on_the_relaxed_bare_face": "each element's outermost atom lies at a depth of 0.0 Å for In, 0.4 Å for P and 1.8 Å for Ga", "note": "The lattice lengths are the unstrained crystal's, and the bare levels the strained film's.", "hse06_gap_eV": 1.78, "r2scan_rvv10_gap_without_spin_orbit_coupling_eV": 1.39, "spin_orbit_coupling_included": true, "bare_ionisation_energy_eV": 4.84, "bare_electron_affinity_eV": 3.06}, "fit": "2 cells of InGaP₂(001) on 2 of Bi₂OS₂(001), with [110] along [110], in 31.2 Å² and 72 atoms; the film is strained by −0.9% and −0.9% in the plane and +0.9% along its normal", "values": {"valence_offset_eV": null, "conduction_offset_eV": null, "work_of_separation_J_per_m2": 0.64, "shortest_distance_across_A": 2.98, "interface_dipole_eV": null, "alignment": null}, "standard_errors": {"work_of_separation_J_per_m2": 0.04, "valence_offset_eV": null, "conduction_offset_eV": null, "interface_dipole_eV": null, "shortest_distance_across_A": 0.11}, "definitions": {"valence_offset_eV": "The film's valence edge less the substrate's.", "conduction_offset_eV": "The film's conduction edge less the substrate's.", "work_of_separation_J_per_m2": "The energy to part the interface into two relaxed slabs, with the film still strained.", "shortest_distance_across_A": "The shortest distance between an atom of the substrate and one of the film.", "interface_dipole_eV": "How far joining raises the film's levels against the substrate's, from where a common vacuum level puts them.", "standard_errors": "Rough allowances for tied endings, a field in a slab, charge in r²SCAN's bands or a semimetal's gap on the k-mesh. They aren't statistical, and leave out the method's own error."}, "search": ["the learned potential PET-MAD, with D3's dispersion, relaxed 32 placings of 2 pairs of endings, and has a work of separation of 0.67 J/m² for this one", "Bi₂OS₂ ends, before relaxing and in one cell of its face, in S, Bi at 0.4 Å, S at 2.9 Å", "InGaP₂(001) is made neutral by a partly filled outer plane, and ends, before relaxing and in 2 cells of its face, in In, P₂ at 1.5 Å, Ga₂ at 2.9 Å", "InGaP₂'s indices are on its ordered cell's axes, and its (001) is the (100) face of its parent zincblende"], "other_endings": null, "bonding": "shortest distance across 2.98 Å (In–S, the film's atom first); contacts within 1.17 times their covalent radii and 0.7 Å of both atoms' shortest: none", "structure": {"cell_A": [[3.951, 3.951, 0.0], [-3.951, 3.951, 0.0], [0.0, 0.0, 61.44]], "symbols": "S Bi S Bi O O Bi S Bi S S Bi S Bi O O Bi S Bi S S Bi S Bi O O Bi S Bi S S Bi S Bi O O Bi S Bi S In P P Ga Ga P P In In P P Ga Ga P P In In P P Ga Ga P P In In P P Ga Ga P P In", "substrate_atoms": 40, "positions_from_the_learned_potential_A": [[0.0, 1.98, 6.59], [-1.98, 3.95, 6.93], [-1.97, 3.95, 9.42], [0.0, 1.98, 10.75], [0.0, 0.0, 12.01], [1.98, 1.98, 12.01], [-1.98, 3.95, 13.26], [0.0, 1.98, 14.62], [0.0, 1.98, 17.12], [-1.98, 3.95, 17.48], [0.0, 1.98, 20.46], [-1.98, 3.95, 20.82], [-1.98, 3.95, 23.32], [0.0, 1.98, 24.67], [0.0, 0.0, 25.93], [1.98, 1.98, 25.93], [-1.98, 3.95, 27.18], [0.0, 1.99, 28.55], [0.02, 2.06, 31.06], [-2.15, 3.94, 31.52], [0.0, 5.93, 6.59], [1.97, 3.95, 6.93], [1.98, 3.95, 9.42], [0.0, 5.93, 10.75], [0.0, 3.95, 12.01], [1.98, 5.93, 12.01], [1.98, 3.95, 13.26], [0.0, 5.93, 14.62], [0.0, 5.93, 17.12], [1.98, 3.95, 17.48], [0.0, 5.93, 20.46], [1.98, 3.95, 20.82], [1.98, 3.95, 23.32], [0.0, 5.93, 24.67], [0.0, 3.95, 25.93], [1.98, 5.93, 25.93], [1.98, 3.95, 27.18], [0.0, 5.91, 28.54], [0.02, 5.83, 31.05], [2.21, 3.94, 31.53], [0.04, 3.92, 54.85], [-2.32, 3.94, 54.49], [2.39, 3.94, 54.49], [-1.94, 5.91, 53.09], [-1.94, 1.96, 53.09], [0.04, 5.89, 51.75], [0.04, 1.97, 51.75], [0.03, 3.93, 50.19], [-3.92, 3.93, 50.19], [-1.94, 3.93, 48.63], [2.01, 3.93, 48.63], [-1.94, 5.91, 47.31], [-1.94, 1.96, 47.31], [0.03, 5.91, 45.99], [0.03, 1.96, 45.99], [0.03, 3.93, 44.43], [-3.92, 3.93, 44.43], [-1.94, 3.93, 42.87], [2.01, 3.93, 42.87], [-1.94, 5.91, 41.55], [-1.94, 1.96, 41.55], [0.03, 5.91, 40.23], [0.03, 1.96, 40.23], [0.03, 3.93, 38.67], [-3.92, 3.93, 38.67], [-1.96, 3.93, 37.12], [2.03, 3.93, 37.12], [-1.95, 5.91, 35.78], [-1.95, 1.95, 35.78], [0.03, 5.55, 34.43], [0.02, 2.31, 34.43], [-3.93, 3.93, 33.82]], "relaxed_positions_A": [[0.0, 1.98, 6.59], [-1.98, 3.95, 6.93], [-1.97, 3.95, 9.42], [0.0, 1.98, 10.75], [0.0, 0.0, 12.01], [1.98, 1.98, 12.01], [-1.98, 3.95, 13.26], [0.0, 1.98, 14.62], [0.0, 1.98, 17.12], [-1.98, 3.95, 17.48], [0.0, 1.98, 20.46], [-1.98, 3.95, 20.82], [-1.98, 3.95, 23.32], [0.0, 1.98, 24.67], [0.0, 0.0, 25.93], [1.98, 1.98, 25.93], [-1.98, 3.95, 27.18], [0.0, 1.99, 28.55], [0.01, 2.05, 31.06], [-2.11, 3.94, 31.49], [0.0, 5.93, 6.59], [1.97, 3.95, 6.93], [1.98, 3.95, 9.42], [0.0, 5.93, 10.75], [0.0, 3.95, 12.01], [1.98, 5.93, 12.01], [1.98, 3.95, 13.26], [0.0, 5.93, 14.62], [0.0, 5.93, 17.12], [1.98, 3.95, 17.48], [0.0, 5.93, 20.46], [1.98, 3.95, 20.82], [1.98, 3.95, 23.32], [0.0, 5.93, 24.67], [0.0, 3.95, 25.93], [1.98, 5.93, 25.93], [1.98, 3.95, 27.18], [0.0, 5.91, 28.54], [0.01, 5.84, 31.05], [2.15, 3.94, 31.5], [0.03, 3.92, 54.85], [-2.32, 3.94, 54.49], [2.38, 3.94, 54.49], [-1.94, 5.91, 53.09], [-1.95, 1.96, 53.09], [0.03, 5.89, 51.75], [0.03, 1.97, 51.75], [0.02, 3.93, 50.19], [-3.93, 3.93, 50.19], [-1.95, 3.93, 48.63], [2.0, 3.93, 48.63], [-1.95, 5.91, 47.31], [-1.95, 1.96, 47.31], [0.02, 5.91, 45.99], [0.02, 1.96, 45.99], [0.02, 3.93, 44.43], [-3.93, 3.93, 44.43], [-1.95, 3.93, 42.87], [2.0, 3.93, 42.87], [-1.95, 5.91, 41.55], [-1.95, 1.96, 41.55], [0.02, 5.91, 40.23], [0.02, 1.96, 40.23], [0.02, 3.93, 38.67], [-3.93, 3.93, 38.67], [-1.97, 3.93, 37.11], [2.02, 3.93, 37.11], [-1.95, 5.91, 35.78], [-1.95, 1.96, 35.78], [0.02, 5.54, 34.41], [0.02, 2.33, 34.41], [-3.93, 3.93, 33.86]], "largest_force_eV_per_A": 0.018}, "notes_on_the_results": {"warnings": ["InGaP₂'s bare levels, and so the dipole, are those of its partly filled plane, and may be far from a real surface's. So may the line-up, where the crystals hardly bond.", "The comparison with measurements had no search of the whole zone, and took every spin–orbit shift from r²SCAN, so it doesn't test how the edges of Bi₂OS₂ are found here.", "Another pair of endings ties with the first, in this ranking or in the potential's alone, so its values could have come first."], "why_null": "Values of valence_offset_eV, conduction_offset_eV, interface_dipole_eV, alignment and other_endings that aren't known to be sound are left out."}, "run_times": ["structure search with the learned potential PET-MAD and D3 (72 atoms): 124 s on 16 vCPUs (AMD EPYC).", "r²SCAN+rVV10 potentials and edges of a bulk crystal in our DFT code, 2 runs (4 to 10 atoms): 5 s each on 16 vCPUs (AMD EPYC).", "HSE06 band edges of a bulk crystal in our DFT code, 2 runs (4 to 10 atoms): 8 to 9 s each on 16 vCPUs (AMD EPYC).", "r²SCAN+rVV10 relaxation of a slab in our DFT code, 5 runs (32 to 72 atoms): 28 to 229 s each on 16 vCPUs (AMD EPYC).", "r²SCAN+rVV10 single point of a slab in our DFT code, 5 runs (32 to 72 atoms): 16 to 53 s each on 16 vCPUs (AMD EPYC, Intel Xeon).", "HSE06 band edges of Bi₂OS₂, at listed points and over the zone, in our DFT code (10 atoms): 23 s on 16 vCPUs (Intel Xeon).", "HSE06 band edges of Bi₂OS₂ over the zone, without and with spin–orbit coupling, each started from r²SCAN, in our DFT code (10 atoms): 63 s on 16 vCPUs (Intel Xeon).", "HSE06 band edges of InGaP₂, at listed points and over the zone, in our DFT code (4 atoms): 10 s on 16 vCPUs (Intel Xeon)."]}